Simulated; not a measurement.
{"formula": "SrIr6Ge3Si", "space_group": "P-6m2", "property": "orbital make-up of the electronic states", "method": {"name": "r²SCAN, with Löwdin's projections of the states", "program": "our DFT code", "known_error": "In our tests on 61 crystals, our DFT code and VASP agreed within 0.05 eV on a centre and 1 point on a share nine times in ten, but another choice of orbitals often changes a share by 10 to 60% of itself, and typically moves a centre by 0.1 eV, or by 0.3 for an early metal's d and 0.7 for a metal's p."}, "notes": ["Our DFT code projects the states on free atoms' orbitals, made orthogonal by Löwdin's method, and our own script averages over energy, so counts and shares are approximate.", "A shell's centre is the mean energy of the middle 80% of its filled states, over all its element's atoms, and its marks are the means around their 10% and 90% points. Its count includes its share of the bonds, so a formally empty shell has one too.", "Energies are from the Fermi level, and states are counted down to −12 eV, or −17 for Ge 4s, Ge 4p and Si 3p. A shell may have gaps between its marks, so its centre is a mean and needn't be a level. Weight in a distant band can pull a mark far out, and the centre too.", "Densities of states are of both spins, and are converged to about 5%, except beside narrow peaks and in dips. Those at the Fermi level are averaged over about 0.1 eV, so beside a steep edge they take in its tail.", "The rest of the states lies in shells that aren't named, such as most elements' outer s, or in no orbital, as between the atoms. Most metals' empty p shells aren't projected on, so their neighbours' counts and shares take in part of that weight.", "The empty d shell of Sr is projected on for the shares, and not for the counts.", "The d shell of Sr is wide enough to take in part of the neighbours' states, so its weight at the Fermi level can be too high.", "These states are calculated without spin–orbit coupling, which would split Ir 5d."], "structure": {"cell": {"a": 7.158, "c": 3.881}, "sites": [["Sr", "1a", 0, 0, 0], ["Ir", "3j", 0.5302, 0.4698, 0], ["Ir", "3k", 0.2047, 0.7953, 0.5], ["Ge", "3k", 0.8045, 0.1955, 0.5], ["Si", "1c", "1/3", "2/3", 0]], "relaxed_in": "r²SCAN", "starting_structure": "a guess, made by putting other elements into another crystal's structure, and relaxing or resizing it with learned potentials"}, "values": {"filled_shells": {"Ir 5d": {"electrons_per_atom": 8.1, "centre_eV": -3.14, "lower_mark_eV": -6.0, "upper_mark_eV": -1.1}, "Ge 4s": {"electrons_per_atom": 1.4, "centre_eV": -9.55, "lower_mark_eV": -11.7, "upper_mark_eV": -3.9}, "Ge 4p": {"electrons_per_atom": 2.9, "centre_eV": -4.3, "lower_mark_eV": -7.5, "upper_mark_eV": -1.4}, "Si 3p": {"electrons_per_atom": 2.7, "centre_eV": -5.58, "lower_mark_eV": -7.5, "upper_mark_eV": -2.2}}, "states_at_the_fermi_level_per_eV_per_atom": 0.3, "mean_states_per_eV_per_atom_in_ranges_from_the_fermi_level": {"−1.5 to 0 eV": 0.69, "−0.3 to 0 eV": 0.34, "0 to 0.3 eV": 0.35, "0 to 1.5 eV": 0.34}, "shares_at_the_fermi_level_percent": {"Ir 5d": 69, "Ge 4p": 12, "Sr 4d": 6, "Si 3p": 3, "Ge 4s": 2, "the rest": 8}, "states_at_the_fermi_level_per_eV_per_atom_of_its_element": {"Sr 4d": 0.19, "Ir 5d": 0.38, "Ge 4s": 0.027, "Ge 4p": 0.13, "Si 3p": 0.1}}, "ground_state": {"method": "r²SCAN", "program": "our DFT code", "energy_above_hull_meV_per_atom": 0, "magnetic_order": "none"}, "notes_on_the_results": {"notes": ["Within 1.5 eV of the Fermi level the density of states, per eV and atom and averaged over about 0.1 eV, is highest (1.35) at the lower end of that range. Within 1.5 eV of the Fermi level it is lowest (0.28) at +0.75 eV."]}, "run_times": {"this_property": ["Our DFT code, r²SCAN single point with density of states, 2 runs (11 atoms, 324 k-points, 2,057-point k-mesh for the density of states): 29 to 30 s each on 16 vCPUs (AMD EPYC).", "Of these, the runs added for the analysis of the shells (methods run: r²SCAN) used 7.7 vCPU-minutes.", "Of these, the runs added for the analysis of the Fermi level (methods run: r²SCAN) used 8.0 vCPU-minutes.", "A calculation may also rest on runs that weren't added for it."]}}